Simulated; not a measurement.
{"material": "I-42d CuAlSe₂(101) on P6₃/mmc BN(0001)", "family": "junctions of semiconductors and insulators", "design": {"substrate": "BN", "film": "CuAlSe2", "fit": 1}, "method": "One abrupt interface between two stoichiometric slabs in vacuum, at 0 K, with the film strained to the substrate. Indices are on the axes of each space group's standard setting. Each crystal was relaxed beforehand in r²SCAN+rVV10 in VASP. The learned potential PET-MAD ranked its faces and endings, and with D3 chose the arrangement, and but for magnetic metals and some other magnets set the film's thinning and inner displacements and each slab's far face, which DFT holds as they are. r²SCAN+rVV10 in our DFT code (PAW, 480 eV, dipole correction) relaxed up to 6 Å on each side of the interface, and the same atoms of each slab alone, for up to three pairs of endings. The values are those of the pair with the highest work of separation less the cost of its two cuts, which is the potential's less what the bare slabs gain in DFT. Band edges are those of the unstrained bulk crystals in HSE06, plus any spin–orbit shift from r²SCAN in VASP, lined up by the atoms' potentials in each slab's middle, and followed to the interface along any field there.", "check_against_measurements": {"summary": "The valence offsets were compared with published measurements on 103 pairs, whatever face was measured, and the conduction offsets on 40, many of them derived from measured gaps. They were 0.91 and 0.93 eV off (root mean square). Half of the valence offsets were within 0.38 eV, but 19 missed by over 1 eV, and the worst by 3.9 eV. Sorted afterwards, those with a face that is said to be made neutral by a partly filled plane, or with a warning of a field, did no better than predicting no change, and those with a gap of over 6 eV were about 1.2 eV off. The work and the dipole are unchecked. About a fifth of the library was added after this comparison: most of its magnets, ordered alloys and semimetals, every crystal of over 24 atoms, and those with Pr, Nd or a noble gas.", "properties": {"valence offset": {"bar": "missed, with a mean error in a change of 0.92 eV, against a bar of 0.35 and 1.76 for predicting no change", "least_change_taken_as_resolved": "0.95 eV"}, "conduction offset": {"bar": "missed, with a mean error in a change of 0.70 eV, against a bar of 0.35 and 1.42 for predicting no change", "least_change_taken_as_resolved": "0.95 eV"}}}, "known_limit": "Our DFT code often warns that a k-mesh, which is shifted off Γ, lacks the crystal's symmetry. For 107 bulk crystals with that warning, the HSE06 gaps were within 0.1 eV of VASP's. Its effect on the slabs is untested.", "warnings": ["Nothing tests how far the two crystals would react in time, or whether this interface could be grown. Other faces, endings or oxygen contents can give very different values."], "substrate": {"formula": "BN", "space_group": "P6_3/mmc", "lattice_lengths_A": [2.502, 2.502, 6.471], "face": "(0001)", "cells_in_the_ending": 1, "outer_planes_before_relaxing": "BN, BN at 3.2 Å", "on_the_relaxed_bare_face": "each element's outermost atom lies at a depth of 0.0 Å for N and 0.0 Å for B", "hse06_gap_eV": 5.52, "r2scan_rvv10_gap_without_spin_orbit_coupling_eV": 4.72, "spin_orbit_coupling_included": false, "bare_ionisation_energy_eV": 6.64, "bare_electron_affinity_eV": 1.13}, "film": {"formula": "CuAlSe2", "space_group": "I-42d", "lattice_lengths_A": [5.575, 5.575, 11.013], "face": "(101)", "cells_in_the_ending": 1, "outer_planes_before_relaxing": "Se, Al at 0.6 Å, Se at 1.2 Å, Al at 1.9 Å", "on_the_relaxed_bare_face": "each element's outermost atom lies at a depth of 0.0 Å for Se, 1.3 Å for Al and 3.0 Å for Cu", "note": "The lattice lengths are the unstrained crystal's, and the bare levels the strained film's.", "hse06_gap_eV": 2.31, "r2scan_rvv10_gap_without_spin_orbit_coupling_eV": 1.52, "spin_orbit_coupling_included": true, "bare_ionisation_energy_eV": 6.01, "bare_electron_affinity_eV": 3.7}, "fit": "2 cells of CuAlSe₂(101) on 12 of BN(0001), with [11-1] along [5-4-10], in 65.1 Å² and 224 atoms; the film is strained by −1.5% and −4.0% in the plane and +2.7% along its normal", "values": {"valence_offset_eV": 0.7, "conduction_offset_eV": -2.51, "work_of_separation_J_per_m2": 0.22, "shortest_distance_across_A": 3.3, "interface_dipole_eV": 0.06, "alignment": "straddling (type I), with the lower conduction edge in CuAlSe₂ and the higher valence edge in CuAlSe₂"}, "standard_errors": {"valence_offset_eV": 0.16, "conduction_offset_eV": 0.16, "interface_dipole_eV": 0.05, "shortest_distance_across_A": 0.05}, "definitions": {"valence_offset_eV": "The film's valence edge less the substrate's.", "conduction_offset_eV": "The film's conduction edge less the substrate's.", "work_of_separation_J_per_m2": "The energy to part the interface into two relaxed slabs, with the film still strained.", "shortest_distance_across_A": "The shortest distance between an atom of the substrate and one of the film.", "interface_dipole_eV": "How far joining raises the film's levels against the substrate's, from where a common vacuum level puts them.", "standard_errors": "Rough allowances for tied endings, a field in a slab, charge in r²SCAN's bands or a semimetal's gap on the k-mesh. They aren't statistical, and leave out the method's own error."}, "search": ["the learned potential PET-MAD, with D3's dispersion, relaxed 32 placings of 2 pairs of endings, and has a work of separation of 0.23 J/m² for this one", "BN ends, before relaxing and in one cell of its face, in BN, BN at 3.2 Å", "CuAlSe₂ ends, before relaxing and in one cell of its face, in Se, Al at 0.6 Å, Se at 1.2 Å, Al at 1.9 Å"], "other_endings": ["in the same DFT with CuAlSe₂ ending in Cu, Se at 0.6 Å, Cu at 1.2 Å, Se at 1.9 Å, which ranks 0.01 J/m² behind: valence offset +1.02 eV, conduction offset −2.19 eV, dipole +0.15 eV and work of separation 0.23 J/m², with a bare ionisation energy of 5.78 eV for CuAlSe₂ and Se–N nearest across (its joined cell's furthest atom, of Cu, moved 1.10 Å)", "another pair of endings ties with the first, in this ranking or in the potential's alone, so its values could have come first"], "bonding": "shortest distance across 3.30 Å (Se–N, the film's atom first); contacts within 1.17 times their covalent radii and 0.7 Å of both atoms' shortest: none", "structure": {"cell_A": [[-1.251, 6.501, 0.0], [-10.009, 0.0, 0.0], [0.0, 0.0, 57.6]], "symbols": "B N B N B N B N B N B N B N B N B N B N B N B N B N B N B N B N B N B N B N B N B N B N B N B N B N B N B N B N B N B N B N B N B N B N B N B N B N B N B N B N B N B N B N B N B N B N B N B N B N B N B N B N B N B N B N B N B N B N B N B N B N B N B N B N B N B N B N B N B N B N B N B N Cu Se Cu Se Al Se Al Se Cu Se Cu Se Al Se Al Se Cu Se Cu Se Al Se Al Se Cu Se Cu Se Al Se Al Se Cu Se Cu Se Al Se Al Se Cu Se Cu Se Al Se Al Se Cu Se Cu Se Al Se Al Se Cu Se Cu Se Al Se Al Se Cu Se Cu Se Al Se Al Se Cu Se Cu Se Al Se Al Se", "substrate_atoms": 144, "positions_from_the_learned_potential_A": [[-7.49, 1.44, 6.66], [-6.24, 0.72, 6.66], [-6.27, 0.71, 9.98], [-7.52, 1.44, 9.98], [-7.51, 1.44, 13.35], [-6.26, 0.72, 13.35], [-6.26, 0.72, 16.59], [-7.51, 1.44, 16.59], [-7.5, 1.45, 19.95], [-6.25, 0.73, 19.95], [-6.26, 0.72, 23.29], [-7.51, 1.45, 23.28], [-8.74, 3.61, 6.66], [-7.49, 2.89, 6.66], [-7.52, 2.88, 9.98], [-8.77, 3.6, 9.98], [-8.76, 3.61, 13.35], [-7.51, 2.89, 13.35], [-7.51, 2.89, 16.59], [-8.76, 3.61, 16.59], [-8.75, 3.61, 19.95], [-7.5, 2.89, 19.95], [-7.51, 2.89, 23.27], [-8.76, 3.61, 23.29], [-9.99, 5.78, 6.66], [-8.74, 5.06, 6.66], [-8.77, 5.05, 9.98], [-10.02, 5.77, 9.98], [-10.01, 5.78, 13.35], [-8.76, 5.06, 13.35], [-8.76, 5.06, 16.59], [-10.01, 5.78, 16.59], [-10.0, 5.78, 19.95], [-8.75, 5.06, 19.95], [-8.76, 5.06, 23.29], [-10.01, 5.78, 23.26], [-4.99, 1.44, 6.66], [-3.74, 0.72, 6.66], [-3.76, 0.71, 9.98], [-5.01, 1.44, 9.98], [-5.0, 1.44, 13.35], [-3.75, 0.72, 13.35], [-3.75, 0.72, 16.59], [-5.0, 1.44, 16.59], [-5.0, 1.45, 19.95], [-3.75, 0.73, 19.95], [-3.76, 0.72, 23.3], [-5.01, 1.45, 23.29], [-6.24, 3.61, 6.66], [-4.99, 2.89, 6.66], [-5.01, 2.88, 9.98], [-6.27, 3.6, 9.98], [-6.26, 3.61, 13.35], [-5.0, 2.89, 13.35], [-5.0, 2.89, 16.59], [-6.26, 3.61, 16.59], [-6.25, 3.62, 19.95], [-5.0, 2.89, 19.95], [-5.01, 2.89, 23.27], [-6.26, 3.61, 23.23], [-7.49, 5.78, 6.66], [-6.24, 5.06, 6.66], [-6.27, 5.05, 9.98], [-7.52, 5.77, 9.98], [-7.51, 5.78, 13.35], [-6.26, 5.06, 13.35], [-6.26, 5.06, 16.59], [-7.51, 5.78, 16.59], [-7.5, 5.78, 19.95], [-6.25, 5.06, 19.95], [-6.26, 5.06, 23.28], [-7.51, 5.78, 23.3], [-2.49, 1.44, 6.66], [-1.23, 0.72, 6.66], [-1.26, 0.71, 9.98], [-2.51, 1.44, 9.98], [-2.5, 1.44, 13.35], [-1.25, 0.72, 13.35], [-1.25, 0.72, 16.59], [-2.5, 1.44, 16.59], [-2.5, 1.45, 19.95], [-1.25, 0.73, 19.95], [-1.25, 0.72, 23.28], [-2.5, 1.44, 23.3], [-3.74, 3.61, 6.66], [-2.49, 2.89, 6.66], [-2.51, 2.88, 9.98], [-3.76, 3.6, 9.98], [-3.75, 3.61, 13.35], [-2.5, 2.89, 13.35], [-2.5, 2.89, 16.59], [-3.75, 3.61, 16.59], [-3.75, 3.62, 19.95], [-2.5, 2.89, 19.95], [-2.5, 2.89, 23.3], [-3.76, 3.61, 23.28], [-4.99, 5.78, 6.66], [-3.74, 5.06, 6.66], [-3.76, 5.05, 9.98], [-5.01, 5.77, 9.98], [-5.0, 5.78, 13.35], [-3.75, 5.06, 13.35], [-3.75, 5.06, 16.59], [-5.0, 5.78, 16.59], [-5.0, 5.78, 19.95], [-3.75, 5.06, 19.95], [-3.76, 5.06, 23.28], [-5.01, 5.78, 23.29], [-9.99, 1.44, 6.66], [-8.74, 0.72, 6.66], [-8.77, 0.71, 9.98], [-10.02, 1.44, 9.98], [-10.01, 1.44, 13.35], [-8.76, 0.72, 13.35], [-8.76, 0.72, 16.59], [-10.01, 1.44, 16.59], [-10.0, 1.45, 19.95], [-8.75, 0.73, 19.95], [-8.76, 0.72, 23.28], [-10.01, 1.45, 23.28], [-1.23, 3.61, 6.66], [-9.99, 2.89, 6.66], [-10.02, 2.88, 9.98], [-1.26, 3.6, 9.98], [-1.25, 3.61, 13.35], [-10.01, 2.89, 13.35], [-10.01, 2.89, 16.59], [-1.25, 3.61, 16.59], [-1.25, 3.61, 19.95], [-10.0, 2.89, 19.95], [-10.01, 2.89, 23.3], [-1.25, 3.61, 23.3], [-2.49, 5.78, 6.66], [-1.23, 5.06, 6.66], [-1.26, 5.05, 9.98], [-2.51, 5.77, 9.98], [-2.5, 5.78, 13.35], [-1.25, 5.06, 13.35], [-1.25, 5.06, 16.59], [-2.5, 5.78, 16.59], [-2.5, 5.78, 19.95], [-1.24, 5.06, 19.95], [-1.25, 5.06, 23.27], [-2.51, 5.78, 23.25], [-2.29, 0.75, 50.14], [-1.73, 2.77, 50.94], [-3.6, 2.9, 49.57], [-4.1, 5.27, 49.21], [-0.72, 2.79, 48.8], [-10.56, 5.06, 47.98], [-2.71, 5.82, 47.35], [-1.37, 1.61, 46.77], [-3.55, 2.24, 46.06], [-3.47, 4.55, 45.47], [-5.67, 5.19, 44.81], [-9.92, 4.23, 44.17], [-2.09, 4.88, 43.55], [-6.37, 3.91, 42.91], [-2.91, 1.32, 42.25], [-2.8, 3.61, 41.65], [-5.0, 4.23, 40.97], [-9.26, 3.29, 40.36], [-1.45, 3.93, 39.7], [-5.69, 2.97, 39.06], [-2.25, 0.37, 38.45], [-2.14, 2.65, 37.8], [-4.31, 3.31, 37.14], [-4.21, 5.6, 36.55], [-0.77, 2.97, 35.87], [-10.66, 5.28, 35.26], [-2.85, 5.91, 34.59], [-1.46, 1.71, 33.95], [-3.65, 2.35, 33.34], [-3.55, 4.64, 32.7], [-5.71, 5.3, 32.04], [-10.02, 4.34, 31.46], [-2.16, 5.07, 30.71], [-6.55, 4.13, 30.14], [-3.26, 1.3, 29.33], [-3.03, 3.68, 28.99], [-5.15, 4.48, 28.21], [-9.28, 3.39, 27.31], [-1.24, 4.52, 27.76], [-5.9, 3.13, 26.47], [-7.92, 4.01, 50.14], [-7.36, 6.02, 50.94], [-9.23, 6.15, 49.57], [-8.48, 2.02, 49.21], [-6.35, 6.04, 48.8], [-4.93, 1.81, 47.98], [-7.09, 2.57, 47.35], [-7.0, 4.86, 46.77], [-9.18, 5.49, 46.06], [-7.85, 1.3, 45.47], [-10.05, 1.94, 44.81], [-4.29, 0.98, 44.17], [-6.47, 1.63, 43.55], [-0.74, 0.66, 42.91], [-8.54, 4.57, 42.25], [-7.18, 0.36, 41.65], [-9.38, 0.98, 40.97], [-3.63, 0.04, 40.36], [-5.83, 0.67, 39.7], [-1.31, 6.22, 39.06], [-7.88, 3.62, 38.45], [-7.77, 5.9, 37.8], [-8.69, 0.06, 37.14], [-8.59, 2.35, 36.55], [-6.4, 6.22, 35.87], [-5.03, 2.03, 35.26], [-7.23, 2.66, 34.59], [-7.09, 4.96, 33.95], [-9.28, 5.61, 33.34], [-7.93, 1.39, 32.7], [-10.09, 2.05, 32.04], [-4.39, 1.09, 31.46], [-6.54, 1.82, 30.71], [-0.93, 0.88, 30.14], [-8.88, 4.54, 29.34], [-7.4, 0.42, 29.0], [-9.53, 1.23, 28.21], [-3.66, 0.14, 27.3], [-5.61, 1.28, 27.79], [-1.5, 6.38, 26.47]], "relaxed_positions_A": [[-7.49, 1.44, 6.66], [-6.24, 0.72, 6.66], [-6.27, 0.71, 9.98], [-7.52, 1.44, 9.98], [-7.51, 1.44, 13.35], [-6.26, 0.72, 13.35], [-6.26, 0.72, 16.59], [-7.51, 1.44, 16.59], [-7.5, 1.45, 19.92], [-6.25, 0.73, 19.92], [-6.25, 0.72, 23.24], [-7.51, 1.44, 23.24], [-8.74, 3.61, 6.66], [-7.49, 2.89, 6.66], [-7.52, 2.88, 9.98], [-8.77, 3.6, 9.98], [-8.76, 3.61, 13.35], [-7.51, 2.89, 13.35], [-7.51, 2.89, 16.59], [-8.76, 3.61, 16.59], [-8.75, 3.62, 19.92], [-7.5, 2.89, 19.92], [-7.51, 2.89, 23.22], [-8.76, 3.61, 23.24], [-9.99, 5.78, 6.66], [-8.74, 5.06, 6.66], [-8.77, 5.05, 9.98], [-10.02, 5.77, 9.98], [-10.01, 5.78, 13.35], [-8.76, 5.06, 13.35], [-8.76, 5.06, 16.59], [-10.01, 5.78, 16.59], [-10.0, 5.78, 19.92], [-8.75, 5.06, 19.92], [-8.76, 5.05, 23.23], [-10.01, 5.78, 23.21], [-4.99, 1.44, 6.66], [-3.74, 0.72, 6.66], [-3.76, 0.71, 9.98], [-5.01, 1.44, 9.98], [-5.0, 1.44, 13.35], [-3.75, 0.72, 13.35], [-3.75, 0.72, 16.59], [-5.0, 1.44, 16.59], [-5.0, 1.45, 19.92], [-3.75, 0.72, 19.92], [-3.75, 0.72, 23.24], [-5.0, 1.44, 23.23], [-6.24, 3.61, 6.66], [-4.99, 2.89, 6.66], [-5.01, 2.88, 9.98], [-6.27, 3.6, 9.98], [-6.26, 3.61, 13.35], [-5.0, 2.89, 13.35], [-5.0, 2.89, 16.59], [-6.26, 3.61, 16.59], [-6.25, 3.61, 19.92], [-5.0, 2.89, 19.92], [-5.0, 2.89, 23.21], [-6.26, 3.61, 23.18], [-7.49, 5.78, 6.66], [-6.24, 5.06, 6.66], [-6.27, 5.05, 9.98], [-7.52, 5.77, 9.98], [-7.51, 5.78, 13.35], [-6.26, 5.06, 13.35], [-6.26, 5.06, 16.59], [-7.51, 5.78, 16.59], [-7.5, 5.78, 19.92], [-6.25, 5.06, 19.92], [-6.25, 5.05, 23.22], [-7.51, 5.78, 23.25], [-2.49, 1.44, 6.66], [-1.23, 0.72, 6.66], [-1.26, 0.71, 9.98], [-2.51, 1.44, 9.98], [-2.5, 1.44, 13.35], [-1.25, 0.72, 13.35], [-1.25, 0.72, 16.59], [-2.5, 1.44, 16.59], [-2.5, 1.45, 19.92], [-1.25, 0.73, 19.92], [-1.25, 0.72, 23.22], [-2.5, 1.44, 23.25], [-3.74, 3.61, 6.66], [-2.49, 2.89, 6.66], [-2.51, 2.88, 9.98], [-3.76, 3.6, 9.98], [-3.75, 3.61, 13.35], [-2.5, 2.89, 13.35], [-2.5, 2.89, 16.59], [-3.75, 3.61, 16.59], [-3.75, 3.62, 19.92], [-2.5, 2.89, 19.92], [-2.5, 2.89, 23.24], [-3.75, 3.61, 23.23], [-4.99, 5.78, 6.66], [-3.74, 5.06, 6.66], [-3.76, 5.05, 9.98], [-5.01, 5.77, 9.98], [-5.0, 5.78, 13.35], [-3.75, 5.06, 13.35], [-3.75, 5.06, 16.59], [-5.0, 5.78, 16.59], [-5.0, 5.78, 19.92], [-3.75, 5.06, 19.92], [-3.75, 5.05, 23.22], [-5.0, 5.78, 23.24], [-9.99, 1.44, 6.66], [-8.74, 0.72, 6.66], [-8.77, 0.71, 9.98], [-10.02, 1.44, 9.98], [-10.01, 1.44, 13.35], [-8.76, 0.72, 13.35], [-8.76, 0.72, 16.59], [-10.01, 1.44, 16.59], [-10.0, 1.45, 19.92], [-8.75, 0.73, 19.92], [-8.76, 0.72, 23.22], [-10.01, 1.44, 23.22], [-1.23, 3.61, 6.66], [-9.99, 2.89, 6.66], [-10.02, 2.88, 9.98], [-1.26, 3.6, 9.98], [-1.25, 3.61, 13.35], [-10.01, 2.89, 13.35], [-10.01, 2.89, 16.59], [-1.25, 3.61, 16.59], [-1.25, 3.62, 19.92], [-10.0, 2.89, 19.92], [-10.01, 2.89, 23.24], [-1.25, 3.61, 23.25], [-2.49, 5.78, 6.66], [-1.23, 5.06, 6.66], [-1.26, 5.05, 9.98], [-2.51, 5.77, 9.98], [-2.5, 5.78, 13.35], [-1.25, 5.06, 13.35], [-1.25, 5.06, 16.59], [-2.5, 5.78, 16.59], [-2.5, 5.78, 19.92], [-1.25, 5.06, 19.92], [-1.25, 5.06, 23.22], [-2.5, 5.78, 23.21], [-2.33, 0.77, 50.16], [-1.76, 2.78, 50.96], [-3.63, 2.91, 49.58], [-4.13, 5.28, 49.23], [-0.75, 2.8, 48.81], [-10.59, 5.07, 48.0], [-2.75, 5.83, 47.37], [-1.4, 1.62, 46.79], [-3.59, 2.25, 46.08], [-3.51, 4.56, 45.49], [-5.7, 5.2, 44.82], [-9.95, 4.24, 44.18], [-2.13, 4.89, 43.57], [-6.4, 3.92, 42.93], [-2.94, 1.33, 42.27], [-2.84, 3.62, 41.67], [-5.03, 4.24, 40.99], [-9.29, 3.3, 40.38], [-1.48, 3.94, 39.72], [-5.72, 2.98, 39.08], [-2.28, 0.38, 38.46], [-2.18, 2.66, 37.82], [-4.34, 3.32, 37.16], [-4.24, 5.61, 36.56], [-0.8, 2.98, 35.88], [-10.69, 5.29, 35.27], [-2.88, 5.93, 34.61], [-1.5, 1.72, 33.97], [-3.68, 2.37, 33.36], [-3.58, 4.65, 32.71], [-5.75, 5.31, 32.05], [-10.04, 4.36, 31.46], [-2.21, 5.05, 30.75], [-6.54, 4.11, 30.15], [-3.19, 1.31, 29.38], [-3.02, 3.68, 28.99], [-5.16, 4.48, 28.2], [-9.27, 3.42, 27.35], [-1.27, 4.51, 27.68], [-5.88, 3.15, 26.43], [-7.96, 4.02, 50.16], [-7.39, 6.03, 50.96], [-9.26, 6.16, 49.58], [-8.51, 2.03, 49.23], [-6.38, 6.05, 48.81], [-4.96, 1.82, 48.0], [-7.13, 2.58, 47.37], [-7.03, 4.87, 46.79], [-9.22, 5.5, 46.08], [-7.89, 1.31, 45.49], [-10.08, 1.95, 44.82], [-4.32, 0.99, 44.18], [-6.5, 1.64, 43.57], [-0.77, 0.67, 42.93], [-8.57, 4.58, 42.27], [-7.21, 0.37, 41.67], [-9.41, 0.99, 40.99], [-3.66, 0.05, 40.38], [-5.86, 0.69, 39.72], [-1.34, 6.23, 39.08], [-7.91, 3.63, 38.46], [-7.81, 5.91, 37.82], [-8.72, 0.07, 37.16], [-8.62, 2.36, 36.56], [-6.44, 6.23, 35.88], [-5.06, 2.04, 35.27], [-7.26, 2.68, 34.61], [-7.13, 4.97, 33.97], [-9.31, 5.62, 33.36], [-7.96, 1.4, 32.71], [-10.13, 2.06, 32.05], [-4.41, 1.11, 31.46], [-6.59, 1.8, 30.75], [-0.91, 0.86, 30.15], [-8.82, 4.56, 29.39], [-7.4, 0.43, 28.99], [-9.53, 1.23, 28.2], [-3.64, 0.17, 27.34], [-5.65, 1.26, 27.7], [-1.5, 6.41, 26.43]], "largest_force_eV_per_A": 0.034}, "run_times": ["structure search with the learned potential PET-MAD and D3 (224 atoms): 1,022 s on 16 vCPUs (AMD EPYC).", "r²SCAN+rVV10 potentials and edges of a bulk crystal in our DFT code, 2 runs (4 to 8 atoms): 3 to 7 s each on 16 vCPUs (AMD EPYC).", "HSE06 band edges of a bulk crystal in our DFT code, 2 runs (4 to 8 atoms): 4 to 10 s each on 16 vCPUs (AMD EPYC).", "r²SCAN+rVV10 relaxation of a slab in our DFT code, 5 runs (80 to 224 atoms): 106 to 2,173 s each on 16 vCPUs (Intel Xeon).", "r²SCAN+rVV10 single point of a slab in our DFT code, 5 runs (80 to 224 atoms): 38 to 564 s each on 16 vCPUs (Intel Xeon)."]}